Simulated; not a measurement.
{"formula": "CuAu2F8", "space_group": "P2_1/c", "property": "refractive index and optical absorption", "method": {"name": "r²SCAN by independent particles, moved to HSE06's gap, without excitons, local fields, phonons or spin–orbit coupling", "program": "dft", "known_error": "We have no test on magnets, and in our tests on 54 other crystals with direct gaps over 1.2 eV, it missed the refractive index measured below the gap by 3% on average."}, "notes": ["The onsets share the error of HSE06's gap. In our tests on 44 magnetic insulators of 3d metals, HSE06 missed the measured gap, mostly an edge of absorption, by 0.7 eV on average, and was usually too wide.", "Coordinates of k are in the reciprocal axes of the conventional cell.", "The remaining notes are on the crystal's structure and ground state.", "r²SCAN can choose the wrong magnetic order, or give one to a crystal that really has none."], "caution": "Some of these results are doubtful; see the notes after them.", "structure": {"cell": {"a": 5.31, "b": 10.902, "c": 7.626, "beta": 136.75}, "sites": [["Cu", "2a", 0, 0, 0], ["Au", "4e", 0.2328, 0.1828, 0.7615], ["F", "4e", 0.082, 0.0273, 0.7944], ["F", "4e", 0.0829, 0.726, 0.2478], ["F", "4e", 0.3722, 0.1626, 0.2281], ["F", "4e", 0.4506, 0.5909, 0.7426]], "relaxed_in": "r²SCAN", "starting_structure": "a guess, made by putting other elements into another crystal's structure, and relaxing or resizing it with learned potentials"}, "values": {"refractive_index_at_long_wavelengths": 1.73, "electronic_permittivity": 2.99, "refractive_index_at_589_nm": 1.76, "refractive_index_at_589_nm_by_polarisation": {"perpendicular to the ab plane": 1.56, "along a": 1.85, "along b": 1.86}, "birefringence_at_long_wavelengths": 0.278, "birefringence_at_589_nm": 0.308, "abbe_number": 28, "onset_of_direct_absorption_at_1_per_μm_eV": 3.82, "onset_above_band_gap_eV": 0.02, "onset_of_direct_absorption_at_10_per_μm_eV": 3.85, "direct_absorption_at_589_nm_per_μm": 0, "efficiency_of_an_ideal_solar_cell_0.5_μm_thick_by_direct_absorption_percent": 0.2}, "ground_state": {"method": "r²SCAN", "program": "dft", "energy_above_hull_meV_per_atom": 0, "magnetic_order": "ferromagnetic"}, "notes_on_the_results": {"notes": ["Every transition is moved up by 2.75 eV, which makes the least direct gap 3.82 eV, as in HSE06. The band gap in HSE06 is 3.80 eV, and without phonons nothing is absorbed between the two.", "The transition across r²SCAN's least direct gap, at a point near k = (0.06, 0, −0.55), is weak: its Kane energy 2|p|²/m is 0.04 eV, as a mean over polarisations. Several states lie at each end, and the Kane energy is summed over those at one end. No transition at that point up to 3.0 eV higher has a mean Kane energy of 1 eV. But absorption is strong just above that gap, so the transition across the least direct gap doesn't describe the edge.", "The polarisations' onsets lie close together: their spread, from where one reaches 1 per μm to where all do, is 0.04 eV.", "Up to 11 eV, the mean ε₂, smoothed, has 5 peaks, of which the lowest in energy and the most prominent are 0.59 at 3.9 eV, 1.4 at 4.8 eV, 1.8 at 5.9 eV and 3.6 at 9.3 eV.", "The shift exceeds the gap that it corrects, so the strength of the absorption near the edge is uncertain. Where that absorption is strong, the index is uncertain too, even at long wavelengths. In a magnet one shift for all transitions is crude, and those within an ion's own shell, which colour many such crystals, are missing. If p, d or f levels of Au form a band edge, spin–orbit coupling mixes them, which can brighten a weak or forbidden transition, though not one that parity forbids.", "The remaining notes are on the crystal's structure and ground state.", "Without a U, the gap in r²SCAN of a compound with moments on an open d shell can be several times too narrow."]}, "run_times": {"this_property": ["HSE06 single point with band energies (22 atoms, 24 k-points, bands at 5 k-points, spin-polarised): 95 s on 16 vCPUs (AMD EPYC).", "r²SCAN single point with independent-particle optics, 2 runs (22 atoms, 128 k-points, spin-polarised): 63 s (1 k-point for the optics, 29 empty bands) and 23 min (66 empty bands) on 16 vCPUs (AMD EPYC).", "Together these used 6.7 vCPU-hours."]}}